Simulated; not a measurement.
{"material": "Pnma SnSe(100) on I-42d AgAlSe₂(101)", "family": "junctions of semiconductors and insulators", "design": {"substrate": "AgAlSe2", "film": "SnSe", "fit": 1}, "method": "One abrupt interface between two stoichiometric slabs in vacuum, at 0 K, with the film strained to the substrate. Indices are on the axes of each space group's standard setting. Each crystal was relaxed beforehand in r²SCAN+rVV10 in VASP. The learned potential PET-MAD ranked its faces and endings, and with D3 chose the arrangement, and but for magnetic metals and some other magnets set the film's thinning and inner displacements and each slab's far face, which DFT holds as they are. r²SCAN+rVV10 in our DFT code (PAW, 480 eV, dipole correction) relaxed up to 6 Å on each side of the interface, and the same atoms of each slab alone, for up to three pairs of endings. The values are those of the pair with the highest work of separation less the cost of its two cuts, which is the potential's less what the bare slabs gain in DFT. Band edges are those of the unstrained bulk crystals in HSE06, plus any spin–orbit shift from r²SCAN in VASP, lined up by the atoms' potentials in each slab's middle, and followed to the interface along any field there.", "check_against_measurements": {"summary": "The valence offsets were compared with published measurements on 103 pairs, whatever face was measured, and the conduction offsets on 40, many of them derived from measured gaps. They were 0.91 and 0.93 eV off (root mean square). Half of the valence offsets were within 0.38 eV, but 19 missed by over 1 eV, and the worst by 3.9 eV. Sorted afterwards, those with a face that is said to be made neutral by a partly filled plane, or with a warning of a field, did no better than predicting no change, and those with a gap of over 6 eV were about 1.2 eV off. The work and the dipole are unchecked. About a fifth of the library was added after this comparison: most of its magnets, ordered alloys and semimetals, every crystal of over 24 atoms, and those with Pr, Nd or a noble gas.", "properties": {"valence offset": {"bar": "missed, with a mean error in a change of 0.92 eV, against a bar of 0.35 and 1.76 for predicting no change", "least_change_taken_as_resolved": "0.95 eV"}, "conduction offset": {"bar": "missed, with a mean error in a change of 0.70 eV, against a bar of 0.35 and 1.42 for predicting no change", "least_change_taken_as_resolved": "0.95 eV"}}}, "known_limit": "Our DFT code often warns that a k-mesh, which is shifted off Γ, lacks the crystal's symmetry. For 107 bulk crystals with that warning, the HSE06 gaps were within 0.1 eV of VASP's. Its effect on the slabs is untested.", "warnings": ["Nothing tests how far the two crystals would react in time, or whether this interface could be grown. Other faces, endings or oxygen contents can give very different values."], "caution": "Some of these results are doubtful; see the notes after them.", "substrate": {"formula": "AgAlSe2", "space_group": "I-42d", "lattice_lengths_A": [5.976, 5.976, 10.875], "face": "(101)", "cells_in_the_ending": 1, "outer_planes_before_relaxing": "Se, Al at 0.5 Å, Se at 1.1 Å, Al at 1.8 Å", "on_the_relaxed_bare_face": "each element's outermost atom lies at a depth of 0.0 Å for Se, 1.1 Å for Al and 2.9 Å for Ag", "hse06_gap_eV": 2.31, "r2scan_rvv10_gap_without_spin_orbit_coupling_eV": 1.78, "spin_orbit_coupling_included": true, "bare_ionisation_energy_eV": 6.39, "bare_electron_affinity_eV": 4.08}, "film": {"formula": "SnSe", "space_group": "Pnma", "lattice_lengths_A": [11.486, 4.112, 4.608], "face": "(100)", "cells_in_the_ending": 1, "outer_planes_before_relaxing": "Sn, Se at 0.3 Å, Se at 2.7 Å", "on_the_relaxed_bare_face": "each element's outermost atom lies at a depth of 0.0 Å for Sn and 0.3 Å for Se", "note": "The lattice lengths are the unstrained crystal's, and the bare levels the strained film's.", "hse06_gap_eV": 0.98, "r2scan_rvv10_gap_without_spin_orbit_coupling_eV": 0.84, "spin_orbit_coupling_included": true, "bare_ionisation_energy_eV": 4.71, "bare_electron_affinity_eV": 3.73}, "fit": "6 cells of SnSe(100) on 3 of AgAlSe₂(101), with [01-1] along [010], in 111.2 Å² and 192 atoms; the film is strained by +2.4% and −4.4% in the plane and +0.5% along its normal", "values": {"valence_offset_eV": 0.39, "conduction_offset_eV": -0.94, "work_of_separation_J_per_m2": 0.39, "shortest_distance_across_A": 2.43, "interface_dipole_eV": -1.29, "alignment": "straddling (type I), with the lower conduction edge in SnSe and the higher valence edge in SnSe"}, "standard_errors": {"work_of_separation_J_per_m2": 0.01, "valence_offset_eV": 0.3, "conduction_offset_eV": 0.3, "interface_dipole_eV": 0.41, "shortest_distance_across_A": 0.16}, "definitions": {"valence_offset_eV": "The film's valence edge less the substrate's.", "conduction_offset_eV": "The film's conduction edge less the substrate's.", "work_of_separation_J_per_m2": "The energy to part the interface into two relaxed slabs, with the film still strained.", "shortest_distance_across_A": "The shortest distance between an atom of the substrate and one of the film.", "interface_dipole_eV": "How far joining raises the film's levels against the substrate's, from where a common vacuum level puts them.", "standard_errors": "Rough allowances for tied endings, a field in a slab, charge in r²SCAN's bands or a semimetal's gap on the k-mesh. They aren't statistical, and leave out the method's own error."}, "search": ["the learned potential PET-MAD, with D3's dispersion, relaxed 64 placings of 2 pairs of endings, and has a work of separation of 0.37 J/m² for this one", "AgAlSe₂ ends, before relaxing and in one cell of its face, in Se, Al at 0.5 Å, Se at 1.1 Å, Al at 1.8 Å", "SnSe ends, before relaxing and in one cell of its face, in Sn, Se at 0.3 Å, Se at 2.7 Å"], "other_endings": ["in the same DFT with AgAlSe₂ ending in Ag, Se at 0.7 Å, Ag at 1.3 Å, Se at 2.2 Å, which ranks 0.02 J/m² behind: valence offset +0.98 eV, conduction offset −0.35 eV, dipole −0.47 eV and work of separation 0.37 J/m², with a bare ionisation energy of 6.17 eV for AgAlSe₂ and Sn–Ag nearest across (its joined cell's furthest atom, of Ag, moved 0.89 Å)", "another pair of endings ties with the first, in this ranking or in the potential's alone, so its values could have come first"], "bonding": "shortest distance across 2.43 Å (Se–Al, the film's atom first); contacts within 1.17 times their covalent radii and 0.7 Å of both atoms' shortest: Se–Al 1.8 per nm² at 2.43–2.45 Å, Sn–Se 2.7 per nm² at 2.92–3.01 Å, Sn–Al 0.9 per nm² at 3.02 Å", "structure": {"cell_A": [[5.976, 0.0, 0.0], [-2.988, 18.614, 0.0], [0.0, 0.0, 56.0]], "symbols": "Ag Se Ag Se Al Se Al Se Ag Se Ag Se Al Se Al Se Ag Se Ag Se Al Se Al Se Ag Se Ag Se Al Se Al Se Ag Se Ag Se Al Se Al Se Ag Se Ag Se Al Se Al Se Ag Se Ag Se Al Se Al Se Ag Se Ag Se Al Se Al Se Ag Se Ag Se Al Se Al Se Ag Se Ag Se Al Se Al Se Ag Se Ag Se Al Se Al Se Ag Se Ag Se Al Se Al Se Sn Se Se Sn Sn Se Se Sn Sn Se Se Sn Sn Se Se Sn Sn Se Se Sn Sn Se Se Sn Sn Se Se Sn Sn Se Se Sn Sn Se Se Sn Sn Se Se Sn Sn Se Se Sn Sn Se Se Sn Sn Se Se Sn Sn Se Se Sn Sn Se Se Sn Sn Se Se Sn Sn Se Se Sn Sn Se Se Sn Sn Se Se Sn Sn Se Se Sn Sn Se Se Sn Sn Se Se Sn Sn Se Se Sn Sn Se Se Sn", "substrate_atoms": 96, "positions_from_the_learned_potential_A": [[-0.24, 13.85, 7.33], [-2.11, 15.33, 6.74], [-0.33, 16.61, 8.11], [1.63, 12.84, 8.6], [3.07, 14.79, 8.88], [1.74, 16.65, 9.66], [2.99, 18.6, 10.31], [-1.5, 14.19, 10.76], [-0.0, 16.18, 11.61], [-1.71, 18.09, 12.26], [2.99, 13.8, 12.92], [1.49, 15.82, 13.76], [2.99, 17.62, 14.23], [-1.28, 13.33, 14.88], [-0.0, 15.24, 15.53], [-1.49, 17.05, 16.0], [2.99, 12.86, 16.84], [1.28, 14.77, 17.5], [2.99, 16.68, 18.15], [-1.49, 12.49, 19.0], [0.0, 14.3, 19.46], [-1.28, 16.21, 20.12], [-0.0, 18.12, 20.77], [1.49, 13.72, 21.24], [3.03, 15.71, 22.14], [1.28, 17.64, 22.7], [0.21, 13.18, 23.48], [-1.37, 15.19, 24.22], [-0.03, 17.16, 24.64], [1.72, 12.75, 25.59], [2.92, 14.78, 25.83], [1.73, 16.78, 26.17], [5.74, 1.44, 7.33], [3.87, 2.92, 6.74], [-0.33, 4.2, 8.11], [1.63, 0.43, 8.6], [3.07, 2.38, 8.88], [1.74, 4.25, 9.66], [2.99, 6.19, 10.31], [4.47, 1.78, 10.76], [0.0, 3.77, 11.61], [4.26, 5.69, 12.26], [2.99, 1.39, 12.92], [1.49, 3.41, 13.76], [2.99, 5.21, 14.23], [4.7, 0.92, 14.88], [-0.0, 2.83, 15.53], [4.48, 4.64, 16.0], [2.99, 0.45, 16.84], [1.28, 2.36, 17.5], [2.99, 4.27, 18.15], [4.48, 0.08, 19.0], [0.0, 1.89, 19.46], [4.7, 3.8, 20.12], [0.0, 5.71, 20.77], [1.49, 1.31, 21.24], [3.04, 3.3, 22.16], [1.25, 5.19, 22.73], [0.13, 0.82, 23.44], [4.53, 2.8, 24.29], [-0.06, 4.73, 24.69], [1.65, 0.32, 25.53], [2.96, 2.25, 26.03], [1.56, 4.18, 26.33], [2.75, 7.64, 7.33], [0.88, 9.12, 6.74], [2.65, 10.4, 8.11], [4.62, 6.63, 8.6], [0.08, 8.58, 8.88], [-1.25, 10.45, 9.66], [0.0, 12.39, 10.31], [1.49, 7.98, 10.76], [2.99, 9.98, 11.61], [1.28, 11.89, 12.26], [0.0, 7.6, 12.92], [-1.49, 9.61, 13.76], [0.0, 11.42, 14.23], [1.71, 7.12, 14.88], [2.99, 9.04, 15.53], [1.49, 10.84, 16.0], [-0.0, 6.65, 16.84], [4.26, 8.56, 17.5], [-0.0, 10.47, 18.15], [1.49, 6.29, 19.0], [2.99, 8.09, 19.46], [1.71, 10.0, 20.12], [2.99, 11.91, 20.77], [4.48, 7.52, 21.24], [-0.04, 9.55, 22.07], [-1.71, 11.49, 22.72], [3.14, 6.92, 23.43], [1.61, 9.03, 24.06], [2.98, 10.91, 24.64], [4.67, 6.57, 25.52], [0.06, 8.52, 25.78], [-1.33, 10.38, 26.21], [1.57, 3.3, 49.26], [1.77, 0.57, 48.92], [1.28, 3.67, 46.55], [2.08, 0.2, 46.21], [2.49, 2.43, 43.49], [0.31, 17.59, 43.14], [2.81, 2.08, 40.75], [0.0, 17.95, 40.4], [1.59, 3.21, 37.71], [1.77, 0.47, 37.36], [1.27, 3.58, 34.98], [2.09, 0.11, 34.63], [2.29, 2.6, 32.34], [0.25, 17.64, 31.62], [3.53, 1.91, 28.36], [0.4, 17.7, 28.71], [4.06, 6.41, 49.26], [4.26, 3.67, 48.92], [3.77, 6.77, 46.55], [4.57, 3.3, 46.21], [4.98, 5.54, 43.49], [-0.18, 2.07, 43.14], [-0.68, 5.18, 40.75], [5.48, 2.43, 40.4], [4.08, 6.31, 37.71], [4.26, 3.57, 37.36], [3.76, 6.68, 34.98], [4.58, 3.21, 34.63], [4.99, 5.51, 31.83], [-0.25, 2.05, 31.62], [-0.63, 5.14, 29.15], [0.14, 2.5, 28.83], [0.58, 9.51, 49.26], [0.78, 6.78, 48.92], [0.28, 9.87, 46.55], [1.09, 6.4, 46.21], [1.49, 8.64, 43.49], [2.31, 5.18, 43.14], [1.81, 8.28, 40.75], [1.99, 5.54, 40.4], [0.59, 9.41, 37.71], [0.77, 6.67, 37.36], [0.28, 9.78, 34.98], [1.09, 6.32, 34.63], [1.21, 8.77, 32.33], [2.31, 5.18, 31.6], [0.95, 8.54, 28.05], [1.94, 5.9, 28.68], [3.07, 12.61, 49.26], [3.27, 9.88, 48.92], [2.77, 12.98, 46.55], [3.58, 9.51, 46.21], [3.98, 11.74, 43.49], [-1.18, 8.28, 43.14], [-1.67, 11.38, 40.75], [4.48, 8.64, 40.4], [3.08, 12.51, 37.71], [3.26, 9.78, 37.36], [2.77, 12.88, 34.98], [3.58, 9.42, 34.63], [3.89, 11.73, 31.93], [-1.29, 8.26, 31.57], [4.12, 11.43, 29.29], [4.21, 8.74, 28.7], [-0.42, 15.71, 49.26], [-0.22, 12.98, 48.92], [-0.71, 16.08, 46.55], [0.09, 12.61, 46.21], [0.5, 14.84, 43.49], [1.31, 11.38, 43.14], [0.82, 14.48, 40.75], [1.0, 11.74, 40.4], [-0.4, 15.62, 37.71], [-0.22, 12.88, 37.36], [-0.72, 15.98, 34.98], [0.1, 12.52, 34.63], [0.42, 14.92, 31.89], [1.19, 11.39, 31.59], [0.66, 14.5, 29.18], [0.86, 11.7, 28.79], [5.06, 0.2, 49.26], [2.27, 16.08, 48.92], [4.77, 0.57, 46.55], [2.58, 15.71, 46.21], [2.99, 17.95, 43.49], [-2.18, 14.48, 43.14], [-2.67, 17.59, 40.75], [3.49, 14.84, 40.4], [5.07, 0.11, 37.71], [2.27, 15.98, 37.36], [4.76, 0.47, 34.98], [2.59, 15.62, 34.63], [2.94, 17.93, 31.96], [-2.26, 14.47, 31.43], [-2.79, 17.61, 29.25], [3.27, 14.98, 28.79]], "relaxed_positions_A": [[-0.24, 13.85, 7.33], [-2.11, 15.33, 6.74], [-0.33, 16.61, 8.11], [1.63, 12.84, 8.6], [3.07, 14.79, 8.88], [1.74, 16.65, 9.66], [2.99, 18.6, 10.31], [-1.5, 14.19, 10.76], [0.0, 16.18, 11.61], [-1.71, 18.09, 12.26], [2.99, 13.8, 12.92], [1.49, 15.82, 13.76], [2.99, 17.62, 14.23], [-1.28, 13.33, 14.88], [0.0, 15.24, 15.53], [-1.49, 17.05, 16.0], [2.99, 12.86, 16.84], [1.28, 14.77, 17.5], [2.99, 16.68, 18.15], [-1.49, 12.49, 19.0], [0.0, 14.3, 19.46], [-1.28, 16.21, 20.12], [0.0, 18.12, 20.77], [1.49, 13.72, 21.24], [3.03, 15.72, 22.14], [1.28, 17.64, 22.71], [0.25, 13.17, 23.48], [-1.35, 15.19, 24.22], [-0.04, 17.17, 24.64], [1.72, 12.73, 25.62], [2.91, 14.78, 25.78], [1.73, 16.76, 26.17], [5.74, 1.44, 7.33], [3.87, 2.92, 6.74], [-0.33, 4.2, 8.11], [1.63, 0.43, 8.6], [3.07, 2.38, 8.88], [1.74, 4.25, 9.66], [2.99, 6.19, 10.31], [4.47, 1.78, 10.76], [0.0, 3.77, 11.61], [4.26, 5.69, 12.26], [2.99, 1.39, 12.92], [1.49, 3.41, 13.76], [2.99, 5.21, 14.23], [4.7, 0.92, 14.88], [0.0, 2.83, 15.53], [4.48, 4.64, 16.0], [2.99, 0.45, 16.84], [1.28, 2.36, 17.5], [2.99, 4.27, 18.15], [4.48, 0.08, 19.0], [0.0, 1.89, 19.46], [4.7, 3.8, 20.12], [0.0, 5.71, 20.77], [1.49, 1.31, 21.24], [3.04, 3.31, 22.15], [1.24, 5.2, 22.75], [0.15, 0.82, 23.46], [4.52, 2.8, 24.3], [-0.08, 4.73, 24.69], [1.65, 0.32, 25.57], [2.98, 2.25, 26.04], [1.53, 4.15, 26.35], [2.75, 7.64, 7.33], [0.88, 9.12, 6.74], [2.65, 10.4, 8.11], [4.62, 6.63, 8.6], [0.08, 8.58, 8.88], [-1.25, 10.45, 9.66], [0.0, 12.39, 10.31], [1.49, 7.98, 10.76], [2.99, 9.98, 11.61], [1.28, 11.89, 12.26], [0.0, 7.6, 12.92], [-1.49, 9.61, 13.76], [0.0, 11.42, 14.23], [1.71, 7.12, 14.88], [2.99, 9.04, 15.53], [1.49, 10.84, 16.0], [0.0, 6.65, 16.84], [4.26, 8.56, 17.5], [0.0, 10.47, 18.15], [1.49, 6.29, 19.0], [2.99, 8.09, 19.46], [1.71, 10.0, 20.12], [2.99, 11.91, 20.77], [4.48, 7.52, 21.24], [-0.05, 9.57, 22.07], [-1.71, 11.5, 22.73], [3.17, 6.9, 23.45], [1.62, 9.03, 24.06], [2.97, 10.91, 24.64], [4.67, 6.57, 25.56], [0.09, 8.51, 25.79], [-1.31, 10.39, 26.21], [1.58, 3.3, 49.27], [1.78, 0.57, 48.92], [1.29, 3.67, 46.55], [2.09, 0.2, 46.21], [2.5, 2.43, 43.49], [0.32, 17.58, 43.14], [2.82, 2.07, 40.76], [0.01, 17.94, 40.41], [1.59, 3.21, 37.72], [1.77, 0.47, 37.37], [1.28, 3.57, 34.98], [2.09, 0.11, 34.63], [2.27, 2.62, 32.36], [0.25, 17.65, 31.63], [3.55, 1.92, 28.38], [0.41, 17.71, 28.7], [4.07, 6.4, 49.27], [4.27, 3.67, 48.92], [3.78, 6.77, 46.55], [4.58, 3.3, 46.21], [4.99, 5.53, 43.49], [-0.18, 2.07, 43.14], [-0.67, 5.18, 40.76], [5.49, 2.43, 40.41], [4.08, 6.31, 37.72], [4.26, 3.57, 37.37], [3.77, 6.68, 34.98], [4.58, 3.21, 34.63], [5.01, 5.5, 31.82], [-0.24, 2.06, 31.6], [-0.61, 5.12, 29.14], [0.19, 2.5, 28.8], [0.58, 9.51, 49.27], [0.78, 6.77, 48.92], [0.29, 9.87, 46.55], [1.09, 6.4, 46.21], [1.5, 8.64, 43.49], [2.31, 5.17, 43.14], [1.82, 8.28, 40.76], [2.0, 5.53, 40.41], [0.6, 9.41, 37.72], [0.78, 6.67, 37.37], [0.28, 9.78, 34.98], [1.1, 6.31, 34.63], [1.18, 8.78, 32.34], [2.32, 5.18, 31.58], [0.99, 8.53, 28.06], [1.95, 5.89, 28.66], [3.07, 12.61, 49.27], [3.27, 9.88, 48.92], [2.78, 12.97, 46.55], [3.58, 9.5, 46.21], [3.99, 11.74, 43.49], [-1.17, 8.28, 43.14], [-1.67, 11.38, 40.76], [4.49, 8.64, 40.41], [3.09, 12.51, 37.72], [3.27, 9.77, 37.37], [2.77, 12.88, 34.98], [3.59, 9.42, 34.63], [3.87, 11.75, 31.93], [-1.28, 8.23, 31.54], [4.09, 11.45, 29.29], [4.21, 8.77, 28.64], [-0.41, 15.71, 49.27], [-0.21, 12.98, 48.92], [-0.71, 16.08, 46.55], [0.1, 12.61, 46.21], [0.5, 14.84, 43.49], [1.32, 11.38, 43.14], [0.82, 14.48, 40.76], [1.0, 11.74, 40.41], [-0.4, 15.61, 37.72], [-0.22, 12.88, 37.37], [-0.71, 15.98, 34.98], [0.1, 12.52, 34.63], [0.4, 14.93, 31.9], [1.17, 11.38, 31.6], [0.67, 14.5, 29.2], [0.87, 11.69, 28.79], [5.06, 0.2, 49.27], [2.28, 16.08, 48.92], [4.77, 0.56, 46.55], [2.59, 15.71, 46.21], [2.99, 17.94, 43.49], [-2.17, 14.48, 43.14], [-2.66, 17.58, 40.76], [3.49, 14.84, 40.41], [5.08, 0.1, 37.72], [2.27, 15.98, 37.37], [4.77, 0.47, 34.98], [2.59, 15.62, 34.63], [2.94, 17.93, 31.95], [-2.27, 14.48, 31.42], [-2.76, 17.62, 29.25], [3.28, 14.98, 28.77]], "largest_force_eV_per_A": 0.041}, "notes_on_the_results": {"warnings": ["The joined cell has rearranged, moving an atom of Se in SnSe by 1.4 Å, and another search could end elsewhere."]}, "run_times": ["structure search with the learned potential PET-MAD and D3 (192 atoms): 290 s on 16 vCPUs (Intel Xeon).", "r²SCAN+rVV10 potentials and edges of a bulk crystal in our DFT code, 2 runs (8 atoms): 6 to 18 s each on 16 vCPUs (AMD EPYC).", "HSE06 band edges of a bulk crystal in our DFT code, 2 runs (8 atoms): 9 to 15 s each on 16 vCPUs (AMD EPYC).", "r²SCAN+rVV10 relaxation of a slab in our DFT code, 5 runs (96 to 192 atoms): 126 to 2,063 s each on 16 vCPUs (Intel Xeon).", "r²SCAN+rVV10 single point of a slab in our DFT code, 5 runs (96 to 192 atoms): 154 to 575 s each on 16 vCPUs (Intel Xeon)."]}